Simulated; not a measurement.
{"series": "A film of a monoclinic (P2₁/c) fluorite-type crystal (001), 8 cation planes thick, at the polar bulk's lattice, between Mo(110) electrodes", "what_changes": "the film", "about": "These values are gathered from the members' own records, and the series may have further members that aren't given here. A pair of members is compared in the methods that have both. The methods disagree on it if two put it in opposite orders, each by more than any stated margin, and it's otherwise too close to tell if one is within that margin. Signs are counted likewise. A percentage is null where the mean size is within the margin. Agreement between methods doesn't show that they're right.", "quantities": [{"quantity": "the mean of the two faces' electron barriers, with HSE06's band edges, in eV", "methods_and_checks": ["Each is a shorted, periodic stack at 0 K, relaxed in r²SCAN+rVV10 in VASP from one domain, with interfaces that the learned potential PET-MAD proposed. The other methods are single points on that structure. The electrodes are strained onto the film, by amounts and in cells that can differ between members. An alloy is one ordered arrangement. A stack with an electrode of pure Fe, Co or Ni has collinear spin, and any other has no spin, even if it's magnetic. A barrier is the distance from the Fermi level to the film's band edge, extrapolated to its outermost cations along the straight line of the electrostatic potential at its middle's atoms, whose slope is the field. In a polar (001) fluorite that line is fitted with a tail from each face, which falls to 31% a plane, so its field is the one that the middle would have without the faces' distortions. The values with HSE06's edges are r²SCAN+rVV10's, moved by HSE06's shift of the edge in the film's bulk, so for one bulk their changes are r²SCAN+rVV10's own. These ideal interfaces miss our marks against measured ones, which are rough, oxidised and full of defects. Our 52 barriers with HSE06's edges are a mean of 0.6 eV (28%) off, counting three that we couldn't calculate as wholly wrong, and their changes between electrodes 0.47 eV (94%), with 71% of signs right. In GaN the Fermi level always came out too near the valence band, by up to 1.2 eV. In our own tests, HSE06 in the whole stack differed from its edges alone by a mean of 0.15 eV, and by up to 0.7 (25%). An electrode twice as thick moved two stacks' barriers by up to 0.07 eV (3%), and Quantum ESPRESSO matched VASP's PBEsol barriers to a mean of 0.01 eV (under 1%). Faces of nearly the same energy can have very different barriers, and the search can miss a lower one. Between HfO₂, Hf₀.₅Zr₀.₅O₂ and ZrO₂ on one electrode, beyond the usual shift between those films, 30% of the barriers differed by over 0.25 eV (14% of their mean), and the worst by 2.5 eV, which can reverse the change on switching. So such a difference may come from the face that was found, and not from the film or electrode."], "members": [{"member": "HfO₂", "note": "Its cell has 79 Å², with an electrode strained by up to 2%.", "HSE06's edges on r²SCAN+rVV10's line-up": 1.74}, {"member": "Hf₀.₅Zr₀.₅O₂", "note": "Its cell has 79 Å², with an electrode strained by up to 3%.", "HSE06's edges on r²SCAN+rVV10's line-up": 1.46}, {"member": "ZrO₂", "note": "Its cell has 80 Å², with an electrode strained by up to 3%. The film is reconstructed at a face, which can move a barrier by several tenths of an eV.", "HSE06's edges on r²SCAN+rVV10's line-up": 1.32}]}, {"quantity": "the mean of the two faces' electron barriers, in eV", "methods_and_checks": ["Each is a shorted, periodic stack at 0 K, relaxed in r²SCAN+rVV10 in VASP from one domain, with interfaces that the learned potential PET-MAD proposed. The other methods are single points on that structure. The electrodes are strained onto the film, by amounts and in cells that can differ between members. An alloy is one ordered arrangement. A stack with an electrode of pure Fe, Co or Ni has collinear spin, and any other has no spin, even if it's magnetic. A barrier is the distance from the Fermi level to the film's band edge, extrapolated to its outermost cations along the straight line of the electrostatic potential at its middle's atoms, whose slope is the field. In a polar (001) fluorite that line is fitted with a tail from each face, which falls to 31% a plane, so its field is the one that the middle would have without the faces' distortions. These ideal interfaces miss our marks against measured ones, which are rough, oxidised and full of defects. Our 52 barriers with HSE06's edges are a mean of 0.6 eV (28%) off, counting three that we couldn't calculate as wholly wrong, and their changes between electrodes 0.47 eV (94%), with 71% of signs right. In GaN the Fermi level always came out too near the valence band, by up to 1.2 eV. In our own tests, HSE06 in the whole stack differed from its edges alone by a mean of 0.15 eV, and by up to 0.7 (25%). An electrode twice as thick moved two stacks' barriers by up to 0.07 eV (3%), and Quantum ESPRESSO matched VASP's PBEsol barriers to a mean of 0.01 eV (under 1%). Faces of nearly the same energy can have very different barriers, and the search can miss a lower one. Between HfO₂, Hf₀.₅Zr₀.₅O₂ and ZrO₂ on one electrode, beyond the usual shift between those films, 30% of the barriers differed by over 0.25 eV (14% of their mean), and the worst by 2.5 eV, which can reverse the change on switching. So such a difference may come from the face that was found, and not from the film or electrode."], "members": [{"member": "HfO₂", "note": "Its cell has 79 Å², with an electrode strained by up to 2%.", "r²SCAN+rVV10": 1.34, "PBEsol": 1.08, "LDA": 1.0, "RPBE": 1.2, "TASK": 1.75}, {"member": "Hf₀.₅Zr₀.₅O₂", "note": "Its cell has 79 Å², with an electrode strained by up to 3%.", "r²SCAN+rVV10": 1.06, "PBEsol": 0.84, "LDA": 0.78, "RPBE": 0.93, "TASK": 1.41}, {"member": "ZrO₂", "note": "Its cell has 80 Å², with an electrode strained by up to 3%. The film is reconstructed at a face, which can move a barrier by several tenths of an eV.", "r²SCAN+rVV10": 0.93, "PBEsol": 0.73, "LDA": 0.68, "RPBE": 0.8, "TASK": 1.25}], "agreement": {"margin": 0.05, "all methods": {"on_each_member's_sign": {"agree": 3, "disagree": 0}, "on_each_pair's_order": {"agree": 3, "disagree": 0}}, "PBEsol against r²SCAN+rVV10": {"on_each_member's_sign": {"agree": 3, "disagree": 0}, "on_each_pair's_order": {"agree": 3, "disagree": 0}, "mean_difference": -0.227, "mean_absolute_difference_as_percent_of_the_mean_size": 20.4, "mean_absolute_difference_in_changes_between_members_as_percent_of_their_mean_size": 14.6}, "LDA against r²SCAN+rVV10": {"on_each_member's_sign": {"agree": 3, "disagree": 0}, "on_each_pair's_order": {"agree": 3, "disagree": 0}, "mean_difference": -0.29, "mean_absolute_difference_as_percent_of_the_mean_size": 26.1, "mean_absolute_difference_in_changes_between_members_as_percent_of_their_mean_size": 22.0}, "RPBE against r²SCAN+rVV10": {"on_each_member's_sign": {"agree": 3, "disagree": 0}, "on_each_pair's_order": {"agree": 3, "disagree": 0}, "mean_difference": -0.133, "mean_absolute_difference_as_percent_of_the_mean_size": 12.0, "mean_absolute_difference_in_changes_between_members_as_percent_of_their_mean_size": 2.4}, "TASK against r²SCAN+rVV10": {"on_each_member's_sign": {"agree": 3, "disagree": 0}, "on_each_pair's_order": {"agree": 3, "disagree": 0}, "mean_difference": 0.36, "mean_absolute_difference_as_percent_of_the_mean_size": 32.4, "mean_absolute_difference_in_changes_between_members_as_percent_of_their_mean_size": 22.0}}}, {"quantity": "the energy over the polar capacitor's, in meV per formula unit", "methods_and_checks": ["Each is a shorted, periodic stack at 0 K, relaxed in r²SCAN+rVV10 in VASP from one domain, with interfaces that the learned potential PET-MAD proposed. The other methods are single points on that structure. The electrodes are strained onto the film, by amounts and in cells that can differ between members. An alloy is one ordered arrangement. A stack with an electrode of pure Fe, Co or Ni has collinear spin, and any other has no spin, even if it's magnetic. These energies have no measured values to be checked against. Faces of nearly the same energy can have very different barriers, and the search can miss a lower one. Between HfO₂, Hf₀.₅Zr₀.₅O₂ and ZrO₂ on one electrode, beyond the usual shift between those films, 30% of the barriers differed by over 0.25 eV (14% of their mean), and the worst by 2.5 eV, which can reverse the change on switching. So such a difference may come from the face that was found, and not from the film or electrode."], "members": [{"member": "HfO₂", "note": "Its cell has 79 Å², with an electrode strained by up to 2%.", "r²SCAN+rVV10": -14.43, "PBEsol": -25.6, "LDA": -14.13, "RPBE": -69.8}, {"member": "Hf₀.₅Zr₀.₅O₂", "note": "Its cell has 79 Å², with an electrode strained by up to 3%.", "r²SCAN+rVV10": -10.12, "PBEsol": -22.22, "LDA": -11.06, "RPBE": -64.17}, {"member": "ZrO₂", "note": "Its cell has 80 Å², with an electrode strained by up to 3%. The film is reconstructed at a face, which can move a barrier by several tenths of an eV.", "r²SCAN+rVV10": -6.93, "PBEsol": -20.56, "LDA": -7.13, "RPBE": -67.31}], "agreement": {"margin": 3.0, "all methods": {"on_each_member's_sign": {"agree": 3, "disagree": 0}, "on_each_pair's_order": {"agree": 1, "disagree": 1, "too_close_to_tell": 1}}, "PBEsol against r²SCAN+rVV10": {"on_each_member's_sign": {"agree": 3, "disagree": 0}, "on_each_pair's_order": {"agree": 2, "disagree": 0, "too_close_to_tell": 1}, "mean_difference": -12.3, "mean_absolute_difference_as_percent_of_the_mean_size": 117.2, "mean_absolute_difference_in_changes_between_members_as_percent_of_their_mean_size": 32.8}, "LDA against r²SCAN+rVV10": {"on_each_member's_sign": {"agree": 3, "disagree": 0}, "on_each_pair's_order": {"agree": 3, "disagree": 0}, "mean_difference": -0.28, "mean_absolute_difference_as_percent_of_the_mean_size": 4.6, "mean_absolute_difference_in_changes_between_members_as_percent_of_their_mean_size": 16.5}, "RPBE against r²SCAN+rVV10": {"on_each_member's_sign": {"agree": 3, "disagree": 0}, "on_each_pair's_order": {"agree": 1, "disagree": 1, "too_close_to_tell": 1}, "mean_difference": -56.6, "mean_absolute_difference_as_percent_of_the_mean_size": 539.4, "mean_absolute_difference_in_changes_between_members_as_percent_of_their_mean_size": 84.4}}}]}